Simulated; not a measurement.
{"material": "I4₁/amd GdVO₄(110) on P2₁/c Ba₃P₁₄(010)", "family": "junctions of semiconductors and insulators", "design": {"substrate": "Ba3P14", "film": "GdVO4", "fit": 1}, "method": "One abrupt interface between two stoichiometric slabs in vacuum, at 0 K, with the film strained to the substrate. Indices are on the axes of each space group's standard setting. Each crystal was relaxed beforehand in r²SCAN+rVV10 in VASP. The learned potential PET-MAD ranked its faces and endings, and with D3 chose the arrangement, and but for magnetic metals and some other magnets set the film's thinning and inner displacements and each slab's far face, which DFT holds as they are. r²SCAN+rVV10 in our DFT code (PAW, 480 eV, dipole correction) relaxed up to 6 Å on each side of the interface, and the same atoms of each slab alone, for up to three pairs of endings. The values are those of the pair with the highest work of separation less the cost of its two cuts, which is the potential's less what the bare slabs gain in DFT. Band edges are those of the unstrained bulk crystals in HSE06, plus any spin–orbit shift from r²SCAN in VASP, lined up by the atoms' potentials in each slab's middle, and followed to the interface along any field there.", "check_against_measurements": {"summary": "The valence offsets were compared with published measurements on 103 pairs, whatever face was measured, and the conduction offsets on 40, many of them derived from measured gaps. They were 0.91 and 0.93 eV off (root mean square). Half of the valence offsets were within 0.38 eV, but 19 missed by over 1 eV, and the worst by 3.9 eV. Sorted afterwards, those with a face that is said to be made neutral by a partly filled plane, or with a warning of a field, did no better than predicting no change, and those with a gap of over 6 eV were about 1.2 eV off. The work and the dipole are unchecked. About a fifth of the library was added after this comparison: most of its magnets, ordered alloys and semimetals, every crystal of over 24 atoms, and those with Pr, Nd or a noble gas.", "properties": {"valence offset": {"bar": "missed, with a mean error in a change of 0.92 eV, against a bar of 0.35 and 1.76 for predicting no change", "least_change_taken_as_resolved": "0.95 eV"}, "conduction offset": {"bar": "missed, with a mean error in a change of 0.70 eV, against a bar of 0.35 and 1.42 for predicting no change", "least_change_taken_as_resolved": "0.95 eV"}}}, "known_limit": "Where our DFT code holds a lanthanide's 4f shell in the core, it uses pslibrary's PAW files with an added f projector. That projector was set by agreement with VASP, so a repeat in VASP isn't wholly independent.", "warnings": ["The 4f electrons of Gd are held in the core, as for a trivalent atom, by pslibrary's PAW files with an added f projector that was set by agreement with VASP.", "Only those faces of Ba₃P₁₄ that have small cells were tried, so it may have one of lower energy.", "Nothing tests how far the two crystals would react in time, or whether this interface could be grown. Other faces, endings or oxygen contents can give very different values."], "caution": "Some of these results are doubtful; see the notes after them.", "substrate": {"formula": "Ba3P14", "space_group": "P2_1/c", "lattice_lengths_A": [6.536, 12.994, 11.892], "face": "(010)", "cells_in_the_ending": 1, "outer_planes_before_relaxing": "P, P at 0.8 Å, P at 1.2 Å, BaP at 1.6 Å (the cut goes through a plane of P₂, and leaves it partly filled, with P)", "on_the_relaxed_bare_face": "each element's outermost atom lies at a depth of 0.0 Å for P and 2.0 Å for Ba", "hse06_gap_eV": 2.43, "r2scan_rvv10_gap_without_spin_orbit_coupling_eV": 1.98, "spin_orbit_coupling_included": true, "bare_ionisation_energy_eV": 5.97, "bare_electron_affinity_eV": 3.53}, "film": {"formula": "GdVO4", "space_group": "I4_1/amd", "lattice_lengths_A": [7.159, 7.159, 6.317], "face": "(110)", "cells_in_the_ending": 1, "outer_planes_before_relaxing": "O₂, GdV at 0.9 Å, O₂ at 1.9 Å, O₂ at 2.5 Å", "on_the_relaxed_bare_face": "each element's outermost atom lies at a depth of 0.0 Å for O, 0.9 Å for V and 1.0 Å for Gd", "note": "The lattice lengths are the unstrained crystal's, and the bare levels the strained film's.", "hse06_gap_eV": 4.46, "r2scan_rvv10_gap_without_spin_orbit_coupling_eV": 3.31, "spin_orbit_coupling_included": true, "bare_ionisation_energy_eV": 8.63, "bare_electron_affinity_eV": 4.17}, "fit": "2 cells of GdVO₄(110) on 1 of Ba₃P₁₄(010), with [001] along [100], in 65.3 Å² and 147 atoms; the film is strained by +3.5% and −1.4% in the plane and −0.5% along its normal", "values": {"valence_offset_eV": -3.21, "conduction_offset_eV": -1.19, "work_of_separation_J_per_m2": 0.62, "shortest_distance_across_A": 2.56, "interface_dipole_eV": -0.55, "alignment": "staggered (type II), with the lower conduction edge in GdVO₄ and the higher valence edge in Ba₃P₁₄"}, "standard_errors": {}, "definitions": {"valence_offset_eV": "The film's valence edge less the substrate's.", "conduction_offset_eV": "The film's conduction edge less the substrate's.", "work_of_separation_J_per_m2": "The energy to part the interface into two relaxed slabs, with the film still strained.", "shortest_distance_across_A": "The shortest distance between an atom of the substrate and one of the film.", "interface_dipole_eV": "How far joining raises the film's levels against the substrate's, from where a common vacuum level puts them."}, "search": ["the learned potential PET-MAD, with D3's dispersion, relaxed 32 placings, and has a work of separation of 0.74 J/m² for this one", "Ba₃P₁₄ ends, before relaxing and in one cell of its face, in P, P at 0.8 Å, P at 1.2 Å, BaP at 1.6 Å (the cut goes through a plane of P₂, and leaves it partly filled, with P)", "GdVO₄ ends, before relaxing and in one cell of its face, in O₂, GdV at 0.9 Å, O₂ at 1.9 Å, O₂ at 2.5 Å", "the potential has no spin, and was given Y in place of Gd"], "other_endings": [], "bonding": "shortest distance across 2.56 Å (O–Ba, the film's atom first); contacts within 1.17 times their covalent radii and 0.7 Å of both atoms' shortest: O–Ba 3.1 per nm² at 2.56–2.74 Å, Gd–P 3.1 per nm² at 2.87–3.12 Å", "structure": {"cell_A": [[6.536, 0.0, 0.0], [-0.079, 9.985, 0.0], [0.0, 0.0, 53.76]], "symbols": "P P P Ba P P P P Ba P P P P Ba P P P P P P Ba P P P P Ba P P P P Ba P P P P P P Ba P P P P Ba P P P P Ba P P P O O Gd V O O O O Gd V O O O O Gd V O O O O Gd V O O O O Gd V O O O O Gd V O O O O Gd V O O O O Gd V O O O O Gd V O O O O Gd V O O O O Gd V O O O O Gd V O O O O Gd V O O O O Gd V O O O O Gd V O O O O Gd V O O", "substrate_atoms": 51, "positions_from_the_learned_potential_A": [[4.26, 3.5, 6.67], [5.75, 2.15, 7.55], [4.53, 0.36, 7.9], [4.97, 5.82, 8.68], [2.75, 3.34, 8.16], [2.94, 1.27, 8.99], [5.94, 3.01, 9.59], [3.86, 2.96, 10.17], [6.53, 0.03, 10.4], [2.52, 6.88, 10.45], [0.5, 6.82, 11.16], [3.57, 8.58, 11.45], [3.82, 6.45, 12.25], [1.34, 3.73, 12.33], [2.1, 9.51, 12.73], [0.88, 7.73, 13.13], [5.73, 1.39, 13.27], [2.42, 6.39, 13.9], [4.19, 2.74, 14.04], [5.41, 4.51, 14.44], [4.56, 8.75, 14.87], [0.59, 1.47, 14.91], [0.32, 3.59, 15.73], [3.83, 1.83, 16.01], [5.85, 1.87, 16.72], [3.23, 4.99, 16.83], [0.61, 8.12, 16.94], [2.63, 8.15, 17.66], [6.14, 6.4, 17.94], [5.87, 8.51, 18.76], [1.9, 1.24, 18.79], [1.05, 5.47, 19.22], [2.27, 7.25, 19.63], [4.04, 3.6, 19.76], [0.73, 8.59, 20.4], [5.58, 2.25, 20.53], [4.33, 0.49, 20.92], [5.17, 6.17, 21.44], [2.63, 3.55, 21.4], [2.83, 1.43, 22.17], [5.95, 3.07, 22.57], [3.9, 3.12, 23.2], [6.36, 9.73, 23.31], [2.97, 8.02, 23.23], [1.23, 6.76, 23.45], [3.06, 9.4, 25.02], [4.28, 7.53, 24.99], [1.79, 3.21, 25.72], [1.25, 8.94, 26.12], [1.09, 6.8, 25.6], [3.1, 6.12, 26.08], [0.69, 8.81, 47.09], [6.48, 2.31, 47.08], [5.21, 8.06, 46.02], [5.24, 3.07, 46.22], [0.81, 7.06, 45.28], [6.36, 4.08, 45.29], [4.69, 6.51, 44.56], [2.48, 4.63, 44.56], [0.32, 5.57, 43.69], [3.58, 5.57, 43.64], [4.69, 4.64, 42.74], [2.47, 6.48, 42.73], [0.85, 3.99, 42.1], [6.32, 7.14, 42.1], [5.24, 3.07, 41.18], [5.2, 8.06, 41.18], [0.85, 2.17, 40.25], [6.32, 8.97, 40.25], [1.44, 6.47, 39.59], [5.73, 4.66, 39.59], [3.58, 5.57, 38.66], [0.32, 5.57, 38.66], [1.43, 4.63, 37.74], [5.74, 6.49, 37.74], [0.82, 8.99, 37.07], [6.35, 2.14, 37.07], [5.2, 8.06, 36.14], [5.24, 3.07, 36.15], [0.81, 7.16, 35.21], [6.36, 3.97, 35.22], [4.71, 6.47, 34.56], [2.47, 4.66, 34.56], [0.32, 5.57, 33.63], [3.58, 5.57, 33.63], [4.7, 4.64, 32.7], [2.47, 6.49, 32.68], [0.85, 3.96, 32.04], [6.32, 7.16, 32.05], [5.2, 3.03, 31.18], [5.23, 8.11, 31.17], [0.84, 2.1, 30.18], [6.37, 8.99, 30.21], [1.52, 6.48, 29.52], [5.63, 4.66, 29.7], [3.64, 5.65, 28.88], [0.26, 5.52, 28.73], [1.17, 4.44, 27.78], [5.66, 6.41, 27.89], [4.0, 3.82, 47.09], [3.17, 7.3, 47.08], [1.98, 3.07, 46.02], [1.93, 8.06, 46.22], [4.12, 2.07, 45.28], [3.05, 9.07, 45.29], [1.47, 1.52, 44.56], [5.71, 9.62, 44.56], [3.62, 0.57, 43.69], [0.36, 0.57, 43.64], [1.39, 9.64, 42.74], [5.78, 1.49, 42.73], [4.08, 8.98, 42.1], [3.09, 2.15, 42.1], [1.93, 8.06, 41.18], [1.97, 3.07, 41.18], [4.08, 7.16, 40.25], [3.09, 3.97, 40.25], [4.75, 1.48, 39.59], [2.43, 9.65, 39.59], [0.36, 0.57, 38.66], [3.62, 0.57, 38.66], [4.65, 9.63, 37.74], [2.51, 1.5, 37.74], [4.13, 4.0, 37.07], [3.04, 7.13, 37.07], [1.97, 3.07, 36.14], [1.93, 8.06, 36.15], [4.12, 2.17, 35.21], [3.05, 8.97, 35.22], [1.48, 1.48, 34.56], [5.69, 9.65, 34.56], [3.62, 0.57, 33.63], [0.36, 0.57, 33.63], [1.39, 9.64, 32.69], [5.76, 1.48, 32.7], [4.12, 9.04, 32.06], [3.08, 2.12, 32.02], [1.96, 8.08, 31.12], [1.94, 3.03, 31.12], [4.07, 7.23, 30.26], [3.04, 3.95, 30.18], [4.76, 1.6, 29.46], [2.46, 9.65, 29.45], [0.41, 0.49, 28.73], [3.65, 0.66, 28.52], [4.76, 9.84, 27.64], [2.45, 1.54, 27.61]], "relaxed_positions_A": [[4.26, 3.5, 6.67], [5.75, 2.15, 7.55], [4.53, 0.36, 7.9], [4.97, 5.82, 8.68], [2.75, 3.34, 8.16], [2.94, 1.27, 8.99], [5.94, 3.01, 9.59], [3.86, 2.96, 10.17], [6.53, 0.03, 10.4], [2.52, 6.88, 10.45], [0.5, 6.82, 11.16], [3.57, 8.58, 11.45], [3.82, 6.45, 12.25], [1.34, 3.73, 12.33], [2.1, 9.51, 12.73], [0.88, 7.73, 13.13], [5.73, 1.39, 13.27], [2.42, 6.39, 13.9], [4.19, 2.74, 14.04], [5.41, 4.51, 14.44], [4.56, 8.75, 14.87], [0.59, 1.47, 14.91], [0.32, 3.59, 15.73], [3.83, 1.83, 16.01], [5.85, 1.87, 16.72], [3.23, 4.99, 16.83], [0.61, 8.12, 16.94], [2.63, 8.15, 17.66], [6.14, 6.4, 17.94], [5.87, 8.51, 18.76], [1.9, 1.24, 18.79], [1.05, 5.47, 19.22], [2.27, 7.25, 19.63], [4.04, 3.6, 19.76], [0.73, 8.59, 20.4], [5.58, 2.25, 20.53], [4.33, 0.5, 20.95], [5.15, 6.17, 21.41], [2.64, 3.58, 21.41], [2.85, 1.45, 22.21], [5.97, 3.09, 22.57], [3.93, 3.14, 23.21], [6.41, 9.73, 23.27], [2.95, 8.05, 23.2], [1.26, 6.72, 23.4], [3.0, 9.41, 25.01], [4.29, 7.58, 24.98], [1.73, 3.27, 25.59], [1.22, 8.89, 26.12], [1.09, 6.75, 25.55], [3.11, 6.14, 26.06], [0.69, 8.8, 47.14], [6.48, 2.3, 47.14], [5.2, 8.05, 46.07], [5.24, 3.06, 46.27], [0.81, 7.05, 45.33], [6.36, 4.07, 45.34], [4.69, 6.5, 44.61], [2.48, 4.62, 44.62], [0.32, 5.56, 43.74], [3.58, 5.56, 43.7], [4.69, 4.63, 42.79], [2.47, 6.47, 42.78], [0.85, 3.97, 42.15], [6.32, 7.13, 42.15], [5.24, 3.06, 41.23], [5.2, 8.05, 41.23], [0.85, 2.16, 40.3], [6.32, 8.96, 40.3], [1.44, 6.46, 39.64], [5.73, 4.65, 39.64], [3.58, 5.55, 38.71], [0.31, 5.56, 38.71], [1.42, 4.62, 37.79], [5.74, 6.48, 37.79], [0.82, 8.98, 37.12], [6.35, 2.13, 37.12], [5.2, 8.05, 36.19], [5.24, 3.06, 36.2], [0.81, 7.15, 35.26], [6.36, 3.96, 35.27], [4.7, 6.46, 34.61], [2.46, 4.65, 34.61], [0.32, 5.55, 33.68], [3.58, 5.56, 33.68], [4.69, 4.63, 32.76], [2.49, 6.49, 32.74], [0.85, 3.94, 32.09], [6.31, 7.15, 32.08], [5.19, 3.01, 31.17], [5.23, 8.1, 31.17], [0.82, 2.08, 30.22], [6.37, 9.0, 30.22], [1.51, 6.46, 29.56], [5.64, 4.65, 29.7], [3.62, 5.62, 28.83], [0.28, 5.51, 28.74], [1.23, 4.46, 27.8], [5.69, 6.39, 27.88], [4.0, 3.81, 47.14], [3.17, 7.29, 47.14], [1.98, 3.06, 46.07], [1.93, 8.05, 46.27], [4.12, 2.06, 45.33], [3.05, 9.06, 45.34], [1.46, 1.51, 44.61], [5.7, 9.61, 44.62], [3.62, 0.56, 43.74], [0.35, 0.56, 43.7], [1.39, 9.63, 42.79], [5.78, 1.48, 42.78], [4.07, 8.97, 42.15], [3.09, 2.14, 42.15], [1.93, 8.05, 41.23], [1.97, 3.06, 41.23], [4.08, 7.15, 40.3], [3.09, 3.96, 40.3], [4.74, 1.47, 39.64], [2.42, 9.64, 39.64], [0.35, 0.56, 38.71], [3.62, 0.56, 38.71], [4.65, 9.62, 37.79], [2.51, 1.49, 37.79], [4.13, 3.99, 37.12], [3.04, 7.12, 37.12], [1.97, 3.06, 36.19], [1.93, 8.05, 36.2], [4.12, 2.16, 35.26], [3.05, 8.96, 35.27], [1.48, 1.47, 34.61], [5.69, 9.64, 34.61], [3.62, 0.56, 33.68], [0.35, 0.56, 33.68], [1.38, 9.62, 32.75], [5.77, 1.48, 32.77], [4.13, 9.03, 32.08], [3.06, 2.09, 32.06], [1.97, 8.09, 31.11], [1.93, 3.01, 31.15], [4.09, 7.21, 30.26], [3.03, 3.93, 30.22], [4.75, 1.59, 29.44], [2.46, 9.66, 29.46], [0.38, 0.49, 28.65], [3.63, 0.66, 28.49], [4.74, 9.84, 27.61], [2.44, 1.55, 27.6]], "largest_force_eV_per_A": 0.075}, "notes_on_the_results": {"warnings": ["Ba₃P₁₄'s bare levels, and so the dipole, are those of its partly filled plane, and may be far from a real surface's. So may the line-up, where the crystals hardly bond.", "The joined cell has rearranged, moving an atom of P in Ba₃P₁₄ by 1.3 Å, and another search could end elsewhere."]}, "run_times": ["structure search with the learned potential PET-MAD and D3 (147 atoms): 336 s on 16 vCPUs (AMD EPYC).", "r²SCAN+rVV10 potentials and edges of a bulk crystal in our DFT code (34 atoms): 13 s on 16 vCPUs (AMD EPYC).", "HSE06 band edges of a bulk crystal in our DFT code (34 atoms): 10 s on 60 vCPUs (AMD EPYC).", "r²SCAN+rVV10 potentials and edges of a bulk crystal in our DFT code (12 atoms): 6 s on 16 vCPUs (AMD EPYC).", "HSE06 band edges of a bulk crystal in our DFT code (12 atoms): 31 s on 16 vCPUs (AMD EPYC).", "r²SCAN+rVV10 relaxation of a slab in our DFT code, 2 runs (96 to 147 atoms): 382 to 3,327 s each on 16 vCPUs (AMD EPYC, Intel Xeon).", "r²SCAN+rVV10 single point of a slab in our DFT code, 2 runs (96 to 147 atoms): 248 to 1,644 s each on 16 vCPUs (Intel Xeon).", "r²SCAN+rVV10 relaxation of a slab in our DFT code (51 atoms): 69 s on 16 vCPUs (Intel Xeon).", "r²SCAN+rVV10 single point of a slab in our DFT code (51 atoms): 44 s on 16 vCPUs (Intel Xeon)."]}